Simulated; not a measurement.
{"subject": "Diffusion of Mo's own atoms along the Σ9 (114)[1-10] symmetric tilt boundary of Mo (bcc)", "series": ["Solutes and the host's own atoms diffusing along the Σ9 (114)[1-10] symmetric tilt boundary of Mo (bcc), in which the moving element changes", "Diffusion of the host's own atoms along grain boundaries of Mo (bcc), in which the boundary changes", "Diffusion of the host's own atoms along the Σ9 (114)[1-10] symmetric tilt boundary of metals, in which the host changes"], "method": "Plane-wave PAW r²SCAN, at a cutoff of 450 eV, with no spin–orbit coupling, zero-point energy, tunnelling or entropy. The periodic cell has 144 sites and one defect, 8.9 Å from its images. Its size is fixed, as are the atoms at its second boundary, 13.6 Å away. The perfect crystal's cell has 128 sites, and meshes that are about as dense. A learned potential proposed the defect's forms and the hops between them, some of several atoms at once, within about 4.5 Å of the boundary. An optimiser of ours then relaxed on r²SCAN's forces the forms that might be lowest, and the forms and saddles of the lowest routes, aiming at 0.03 eV/Å, on 5 k-points and with a Gaussian smearing of 0.25 eV. Those runs had no spin. Hops in which atoms pass from site to site in a ring round the cell were left out. Each relaxed hop was traced from end to end, in steps that move no atom by more than about 1 Å, so a short one may have no points but its ends and its top. No frequencies were calculated. Each energy is a single point on 24 k-points, with a search for lower electronic states, extrapolated from a smearing of 0.15 eV. There the program solves a few k-points and interpolates to the rest, and the search's trials take a coarser mesh. The other methods are such single points on r²SCAN's deciding structures, on 24 k-points, scaled to their own volume of Mo: PBEsol (300 eV, lengths × 0.9932) and RPBE (300 eV, lengths × 1.008). Lengths, charges and moments are r²SCAN's. A route is a chain of hops that carries the defect on without end, at least partly along the named direction, and its migration barrier is its highest point over that defect's lowest form. An activation energy adds the cost of forming that defect, with the host's atoms taken from or given to the perfect crystal.", "known_errors": "In random cases without a gap, a second search, twice as hard and on another potential, changed the easiest direction's value by 0.03 eV on average (2% of the mean value), and by over 0.1 eV in 4 of 32, and the other direction's by 0.02 eV on average (1% of the mean value), and by over 0.1 eV in 3 of 32. In tests, mostly of metals' grain boundaries, a new search in a cell of about twice the area changed the easiest direction's value by 0.15 eV on average (8% of the mean value), and by over 0.1 eV in 7 of 12, and the other direction's by 0.13 eV on average (6% of the mean value), and by over 0.1 eV in 3 of 11. One ordered boundary or interface at 0 K isn't a real one, which is more disordered and has many routes.", "lab_check": "This sort missed its lab check, of activation energies in metals. Differences between guests in one metal were off by 0.41 eV, or 148% of their measured size. Differences between metals' self-diffusion were off by 0.50 eV, or 54% of their measured size. Most guests' measurements are of the triple product, which includes segregation, and were compared with the route's top over the guest in the perfect crystal. The median of three of our higher-energy boundaries stood for a polycrystal. Each was taken in its easiest direction, though a real polycrystal needs the harder ones too.", "clean_boundary": {"method": "r²SCAN", "crystal": "bcc", "sigma": 9, "disorientation_deg": 38.94, "energy_J_m2": 2.092, "excess_volume_A": 0.28, "work_of_separation_J_m2": 4.62, "roomiest_hole_radius_A": 2.16, "roomiest_hole_radius_in_the_bulk_A": 1.76, "repeat_in_coincidence_cells": 1, "found_by": "A search of 4,079 trials on interatomic potentials, ranked by the learned PET-MAD, varied the grains' slide, the boundary's number of atoms and its repeat, at the crystal's composition. r²SCAN relaxed the lowest candidates, and this is the lowest of those that ended soundly, or the simplest that ties with it."}, "in_the_perfect_crystal": [{"defect": "the Mo vacancy", "searched": {"PET-MAD": {"starts": 5, "forms": 1, "paths": 2}, "r²SCAN": {"forms": 1, "paths": 1}}, "forms": [{"form": "A", "emptiest_Mo_site_before_it_was_emptied": {"neighbours_A": {"Mo": [2.73, 2.73, 2.73, 2.73, 2.73, 2.73, 2.73, 2.73, 3.15, 3.15, 3.15, 3.15, 3.15, 3.15]}, "next_atom_beyond_those_A": 4.46, "Voronoi_volume_A3": 15.6}, "nearest_atom_to_that_site_now_A": 2.71, "over_the_lowest_form_eV": {"r²SCAN": 0.0}}], "formation_energy_eV": {"r²SCAN": 3.06, "PBEsol": 2.98, "RPBE": 2.76}, "main_hops": [{"hop": 1, "between_forms": ["A", "A"], "atoms_that_move_A": [["Mo", 2.7]], "Mo_at_the_top": {"neighbours_A": {"Mo": [2.65, 2.65, 2.66, 2.68, 2.68, 2.69]}, "next_atom_beyond_those_A": 3.27, "Voronoi_volume_A3": 19.3, "Bader_charge_e": 0.13}, "top_over_its_two_ends_eV": {"r²SCAN": [1.35, 1.35]}, "top_over_the_lowest_form_eV": {"r²SCAN": 1.35}}], "lowest_route_in_any_direction": {"hops_in_a_repeat": 1, "repeat_A": 2.74, "highest_hop": 1, "migration_barrier_eV": {"r²SCAN": 1.35, "PBEsol": 1.24, "RPBE": 1.19}}}, {"defect": "the Mo interstitial", "searched": {"PET-MAD": {"starts": 39, "forms": 3, "paths": 282}, "r²SCAN": {"forms": 3, "paths": 6, "further_tops_looked_at": 29}}, "forms": [{"form": "A", "Mo_atom_farthest_off_a_site": {"neighbours_A": {"Mo": [2.22, 2.28, 2.49, 2.63, 2.63, 2.77, 2.78]}, "next_atom_beyond_those_A": 3.04, "Voronoi_volume_A3": 13.9, "from_the_nearest_Mo_site_A": 1.11, "Bader_charge_e": -0.23}, "host_atoms_well_off_their_sites": 2, "over_the_lowest_form_eV": {"r²SCAN": 0.0}}, {"form": "B", "Mo_atom_farthest_off_a_site": {"neighbours_A": {"Mo": [2.22, 2.28, 2.49, 2.63, 2.63, 2.77, 2.77]}, "next_atom_beyond_those_A": 3.03, "Voronoi_volume_A3": 13.9, "from_the_nearest_Mo_site_A": 1.11, "Bader_charge_e": -0.23}, "host_atoms_well_off_their_sites": 2, "over_the_lowest_form_eV": {"r²SCAN": 0.0}}], "formation_energy_eV": {"r²SCAN": 7.97, "PBEsol": 7.82, "RPBE": 7.41}, "main_hops": [{"hop": 1, "between_forms": ["A", "B"], "atoms_that_move_A": [["Mo", 0.72]], "Mo_at_the_top": {"neighbours_A": {"Mo": [2.25, 2.25, 2.54, 2.54, 2.7, 2.7, 2.85, 2.86]}, "next_atom_beyond_those_A": 3.25, "Voronoi_volume_A3": 13.9, "Bader_charge_e": -0.26}, "top_over_its_two_ends_eV": {"r²SCAN": [0.07, 0.07]}, "top_over_the_lowest_form_eV": {"r²SCAN": 0.07}}], "lowest_route_in_any_direction": {"hops_in_a_repeat": 2, "repeat_A": 5.46, "highest_hop": 1, "migration_barrier_eV": {"r²SCAN": 0.07, "PBEsol": 0.05, "RPBE": 0.06}}}], "at_the_boundary": [{"defect": "the Mo vacancy", "searched": {"PET-MAD": {"starts": 44, "forms": 16, "paths": 67}, "r²SCAN": {"forms": 8, "paths": 3, "further_tops_looked_at": 1}}, "forms": [{"form": "A", "emptiest_Mo_site_before_it_was_emptied": {"height_A": 0.08, "neighbours_A": {"Mo": [2.55, 2.6, 2.64, 2.67, 2.67, 2.67, 2.67, 2.96, 2.97, 3.07, 3.07]}, "next_atom_beyond_those_A": 4.21, "Voronoi_volume_A3": 15.1}, "nearest_atom_to_that_site_now_A": 2.18, "over_the_lowest_form_eV": {"r²SCAN": 0.0}}, {"form": "B", "emptiest_Mo_site_before_it_was_emptied": {"height_A": 1.26, "neighbours_A": {"Mo": [2.64, 2.64, 2.67, 2.67, 2.67, 2.67, 2.73, 3.07, 3.14, 3.19, 3.19, 3.38, 3.38]}, "next_atom_beyond_those_A": 4.15, "Voronoi_volume_A3": 16.3}, "nearest_atom_to_that_site_now_A": 1.48, "host_atoms_well_off_their_sites": 1, "over_the_lowest_form_eV": {"r²SCAN": 0.06}}, {"form": "C", "emptiest_Mo_site_before_it_was_emptied": {"height_A": 1.47, "neighbours_A": {"Mo": [2.63, 2.64, 2.67, 2.67, 2.68, 2.68, 2.73, 2.85, 3.07, 3.17, 3.17, 3.29, 3.29]}, "next_atom_beyond_those_A": 4.32, "Voronoi_volume_A3": 15.7}, "nearest_atom_to_that_site_now_A": 1.63, "host_atoms_well_off_their_sites": 1, "over_the_lowest_form_eV": {"r²SCAN": 0.07}}, {"form": "D", "emptiest_Mo_site_before_it_was_emptied": {"height_A": 1.94, "neighbours_A": {"Mo": [2.55, 2.64, 2.66, 2.7, 2.7, 2.79, 3.1, 3.1, 3.13, 3.19, 3.19, 3.21, 3.21]}, "next_atom_beyond_those_A": 4.03, "Voronoi_volume_A3": 16.7}, "nearest_atom_to_that_site_now_A": 1.5, "host_atoms_well_off_their_sites": 1, "over_the_lowest_form_eV": {"r²SCAN": 0.25}}, {"form": "E", "emptiest_Mo_site_before_it_was_emptied": {"height_A": 1.94, "neighbours_A": {"Mo": [2.55, 2.64, 2.66, 2.7, 2.7, 2.79, 3.1, 3.1, 3.13, 3.19, 3.19, 3.21, 3.21]}, "next_atom_beyond_those_A": 4.03, "Voronoi_volume_A3": 16.7}, "nearest_atom_to_that_site_now_A": 1.41, "host_atoms_well_off_their_sites": 1, "over_the_lowest_form_eV": {"r²SCAN": 0.27}}, {"form": "F", "emptiest_Mo_site_before_it_was_emptied": {"height_A": 2.09, "neighbours_A": {"Mo": [2.6, 2.64, 2.72, 2.73, 2.73, 2.8, 2.89, 2.89, 3.12, 3.12, 3.16, 3.17, 3.17]}, "next_atom_beyond_those_A": 4.03, "Voronoi_volume_A3": 16.2}, "nearest_atom_to_that_site_now_A": 1.51, "host_atoms_well_off_their_sites": 1, "over_the_lowest_form_eV": {"r²SCAN": 0.32}}, {"form": "G", "emptiest_Mo_site_before_it_was_emptied": {"height_A": 1.47, "neighbours_A": {"Mo": [2.63, 2.64, 2.67, 2.67, 2.68, 2.68, 2.73, 2.85, 3.07, 3.17, 3.17, 3.29, 3.29]}, "next_atom_beyond_those_A": 4.32, "Voronoi_volume_A3": 15.7}, "nearest_atom_to_that_site_now_A": 1.61, "host_atoms_well_off_their_sites": 3, "over_the_lowest_form_eV": {"r²SCAN": 0.51}}, {"form": "H", "emptiest_Mo_site_before_it_was_emptied": {"height_A": 1.47, "neighbours_A": {"Mo": [2.63, 2.64, 2.67, 2.67, 2.68, 2.68, 2.73, 2.85, 3.07, 3.17, 3.17, 3.29, 3.29]}, "next_atom_beyond_those_A": 4.32, "Voronoi_volume_A3": 15.7}, "nearest_atom_to_that_site_now_A": 1.44, "host_atoms_well_off_their_sites": 1, "over_the_lowest_form_eV": {"r²SCAN": 0.72}}], "formation_energy_eV": {"r²SCAN": 1.67, "PBEsol": 1.63, "RPBE": 1.57}, "main_hops": [{"hop": 1, "between_forms": ["A", "F"], "atoms_that_move_A": [["Mo", 1.27]], "Mo_at_the_top": {"height_A": 1.02, "neighbours_A": {"Mo": [2.65, 2.65, 2.83, 2.84, 2.87, 2.87, 2.93]}, "next_atom_beyond_those_A": 3.33, "Voronoi_volume_A3": 19.7, "Bader_charge_e": 0.12}, "top_over_its_two_ends_eV": {"r²SCAN": [0.35, 0.03]}, "top_over_the_lowest_form_eV": {"r²SCAN": 0.35}}, {"hop": 2, "between_forms": ["C", "F"], "atoms_that_move_A": [["Mo", 1.34], ["Mo", 0.96]], "Mo_at_the_top": {"height_A": 1.41, "neighbours_A": {"Mo": [2.68, 2.68, 2.73, 2.75, 2.84, 2.84, 2.9, 3.05, 3.05, 3.18]}, "next_atom_beyond_those_A": 3.63, "Voronoi_volume_A3": 18.4, "Bader_charge_e": 0.07}, "top_over_its_two_ends_eV": {"r²SCAN": [0.4, 0.16]}, "top_over_the_lowest_form_eV": {"r²SCAN": 0.48}}, {"hop": 3, "between_forms": ["A", "C"], "atoms_that_move_A": [["Mo", 2.34], ["Mo", 1.22]], "Mo_at_the_top": {"height_A": 0.83, "neighbours_A": {"Mo": [2.39, 2.48, 2.61, 2.67, 2.82, 3.01]}, "next_atom_beyond_those_A": 3.16, "Voronoi_volume_A3": 17.7, "Bader_charge_e": -0.1}, "top_over_its_two_ends_eV": {"r²SCAN": [1.08, 1.01]}, "top_over_the_lowest_form_eV": {"r²SCAN": 1.08}}], "lowest_route_along_[1-10]": {"hops_in_a_repeat": 3, "repeat_A": {"[1-10]": 2.23, "[22-1]": 4.73}, "highest_hop": 3, "migration_barrier_eV": {"r²SCAN": 1.08, "PBEsol": 1.02, "RPBE": 1.0}}, "lowest_route_along_[22-1]": {"hops_in_a_repeat": 3, "repeat_A": {"[1-10]": 2.23, "[22-1]": 4.73}, "highest_hop": 3, "migration_barrier_eV": {"r²SCAN": 1.08, "PBEsol": 1.02, "RPBE": 1.0}}}, {"defect": "the Mo interstitial", "searched": {"PET-MAD": {"starts": 138, "forms": 25, "paths": 1634}, "r²SCAN": {"forms": 10, "paths": 7, "further_tops_looked_at": 19}}, "forms": [{"form": "A", "Mo_atom_farthest_off_a_site": {"height_A": 0.48, "neighbours_A": {"Mo": [2.38, 2.49, 2.55, 2.68, 2.68, 2.84, 2.95, 2.97, 2.97, 3.1, 3.1]}, "next_atom_beyond_those_A": 3.68, "Voronoi_volume_A3": 15.3, "from_the_nearest_Mo_site_A": 1.42, "Bader_charge_e": -0.13}, "host_atoms_well_off_their_sites": 2, "over_the_lowest_form_eV": {"r²SCAN": 0.0}}, {"form": "B", "Mo_atom_farthest_off_a_site": {"height_A": 0.07, "neighbours_A": {"Mo": [2.4, 2.54, 2.56, 2.56, 2.71, 2.76, 2.78]}, "next_atom_beyond_those_A": 3.23, "Voronoi_volume_A3": 15.9, "from_the_nearest_Mo_site_A": 1.23, "Bader_charge_e": 0.02}, "host_atoms_well_off_their_sites": 2, "over_the_lowest_form_eV": {"r²SCAN": 0.11}}, {"form": "C", "Mo_atom_farthest_off_a_site": {"height_A": 0.12, "neighbours_A": {"Mo": [2.4, 2.53, 2.56, 2.56, 2.74, 2.74, 2.78]}, "next_atom_beyond_those_A": 3.25, "Voronoi_volume_A3": 15.9, "from_the_nearest_Mo_site_A": 1.22, "Bader_charge_e": 0.02}, "host_atoms_well_off_their_sites": 2, "over_the_lowest_form_eV": {"r²SCAN": 0.13}}, {"form": "D", "Mo_atom_farthest_off_a_site": {"height_A": 0.13, "neighbours_A": {"Mo": [2.4, 2.52, 2.56, 2.57, 2.74, 2.74, 2.78]}, "next_atom_beyond_those_A": 3.25, "Voronoi_volume_A3": 15.9, "from_the_nearest_Mo_site_A": 1.22, "Bader_charge_e": 0.02}, "host_atoms_well_off_their_sites": 2, "over_the_lowest_form_eV": {"r²SCAN": 0.13}}, {"form": "E", "Mo_atom_farthest_off_a_site": {"height_A": 1.52, "neighbours_A": {"Mo": [2.42, 2.46, 2.58, 2.63, 2.77, 2.78, 2.78, 3.0]}, "next_atom_beyond_those_A": 3.27, "Voronoi_volume_A3": 16.1, "from_the_nearest_Mo_site_A": 1.41, "Bader_charge_e": 0.05}, "host_atoms_well_off_their_sites": 4, "over_the_lowest_form_eV": {"r²SCAN": 0.44}}, {"form": "F", "Mo_atom_farthest_off_a_site": {"height_A": 1.08, "neighbours_A": {"Mo": [2.27, 2.53, 2.56, 2.57, 2.64, 2.64]}, "next_atom_beyond_those_A": 2.97, "Voronoi_volume_A3": 15.0, "from_the_nearest_Mo_site_A": 1.4, "Bader_charge_e": -0.08}, "host_atoms_well_off_their_sites": 2, "over_the_lowest_form_eV": {"r²SCAN": 0.48}}, {"form": "G", "Mo_atom_farthest_off_a_site": {"height_A": 0.97, "neighbours_A": {"Mo": [2.27, 2.47, 2.59, 2.59, 2.7, 2.7, 2.83]}, "next_atom_beyond_those_A": 3.08, "Voronoi_volume_A3": 15.2, "from_the_nearest_Mo_site_A": 1.28, "Bader_charge_e": -0.09}, "host_atoms_well_off_their_sites": 2, "over_the_lowest_form_eV": {"r²SCAN": 0.54}}], "formation_energy_eV": {"r²SCAN": 1.59, "PBEsol": 1.52, "RPBE": 1.47}, "main_hops": [{"hop": 1, "between_forms": ["B", "A"], "atoms_that_move_A": [["Mo", 1.37], ["Mo", 1.12], ["Mo", 1.09]], "Mo_at_the_top": {"height_A": 0.04, "neighbours_A": {"Mo": [2.41, 2.42, 2.45, 2.54, 2.61, 2.74, 2.79, 2.87]}, "next_atom_beyond_those_A": 3.31, "Voronoi_volume_A3": 14.7, "Bader_charge_e": -0.22}, "top_over_its_two_ends_eV": {"r²SCAN": [0.41, 0.51]}, "top_over_the_lowest_form_eV": {"r²SCAN": 0.51}}, {"hop": 2, "between_forms": ["A", "D"], "atoms_that_move_A": [["Mo", 1.4], ["Mo", 1.14], ["Mo", 1.08], ["Mo", 0.89]], "Mo_at_the_top": {"height_A": 0.04, "neighbours_A": {"Mo": [2.41, 2.42, 2.45, 2.55, 2.61, 2.74, 2.79, 2.86]}, "next_atom_beyond_those_A": 3.3, "Voronoi_volume_A3": 14.7, "Bader_charge_e": -0.22}, "top_over_its_two_ends_eV": {"r²SCAN": [0.51, 0.38]}, "top_over_the_lowest_form_eV": {"r²SCAN": 0.51}}, {"hop": 3, "between_forms": ["G", "D"], "atoms_that_move_A": [["Mo", 1.69], ["Mo", 1.63]], "Mo_at_the_top": {"height_A": 1.14, "neighbours_A": {"Mo": [2.24, 2.4, 2.53, 2.78, 2.81, 2.83, 2.86, 2.88, 2.91]}, "next_atom_beyond_those_A": 3.35, "Voronoi_volume_A3": 15.3, "Bader_charge_e": -0.08}, "top_over_its_two_ends_eV": {"r²SCAN": [0.12, 0.53]}, "top_over_the_lowest_form_eV": {"r²SCAN": 0.66}}, {"hop": 4, "between_forms": ["A", "G"], "atoms_that_move_A": [["Mo", 1.53], ["Mo", 1.52]], "Mo_at_the_top": {"height_A": 1.06, "neighbours_A": {"Mo": [2.42, 2.61, 2.71, 2.71, 2.71, 2.83, 2.84, 3.03, 3.03, 3.16, 3.22]}, "next_atom_beyond_those_A": 3.6, "Voronoi_volume_A3": 16.2, "Bader_charge_e": -0.11}, "top_over_its_two_ends_eV": {"r²SCAN": [0.81, 0.27]}, "top_over_the_lowest_form_eV": {"r²SCAN": 0.81}}], "lowest_route_along_[1-10]": {"hops_in_a_repeat": 2, "repeat_A": {"[1-10]": 4.46, "[22-1]": 0.0}, "highest_hop": 1, "migration_barrier_eV": {"r²SCAN": 0.51, "PBEsol": 0.47, "RPBE": 0.44}}, "lowest_route_along_[22-1]": {"hops_in_a_repeat": 3, "repeat_A": {"[1-10]": 2.23, "[22-1]": 4.73}, "highest_hop": 4, "migration_barrier_eV": {"r²SCAN": 0.81, "PBEsol": 0.8, "RPBE": 0.79}}}], "result": {"in the perfect crystal": {"carried_in_r²SCAN_by": "the Mo vacancy", "activation_energy_eV": {"r²SCAN": 4.42, "PBEsol": 4.22, "RPBE": 3.95}}, "along [1-10]": {"carried_in_r²SCAN_by": "the Mo interstitial", "activation_energy_eV": {"r²SCAN": 2.1, "PBEsol": 1.99, "RPBE": 1.91}}, "along [22-1]": {"carried_in_r²SCAN_by": "the Mo interstitial", "activation_energy_eV": {"r²SCAN": 2.39, "PBEsol": 2.33, "RPBE": 2.25}}, "easiest_direction_less_the_perfect_crystal_eV": {"r²SCAN": -2.32, "PBEsol": -2.23, "RPBE": -2.04}, "agreement": "The methods agree on the sign. In r²SCAN, PBEsol and RPBE the activation energy is lower along the boundary. They span 0.28 eV, or 12% of the largest.", "log10_rates": {"about": "The common logarithm of (kT/h) exp(−E/kT), per second, with that activation energy as E. The prefactor is assumed, and entropies and correlation are left out, so it may be off by a few powers of ten.", "at_100_C": {"easiest direction": {"r²SCAN": -15.5, "PBEsol": -14.0, "RPBE": -12.9, "spread": 2.6}, "perfect crystal": {"r²SCAN": -46.8, "PBEsol": -44.1, "RPBE": -40.5, "spread": 6.3}}, "at_400_C": {"easiest direction": {"r²SCAN": -2.6, "PBEsol": -1.8, "RPBE": -1.2, "spread": 1.4}, "perfect crystal": {"r²SCAN": -19.9, "PBEsol": -18.4, "RPBE": -16.4, "spread": 3.5}}}}, "structures": {"of": "the Mo interstitial, at the boundary, relaxed in r²SCAN", "cell_A": [[8.9117, 0.0, 0.0], [0.0, 9.4523, 0.0], [0.0, 0.0, 27.2938]], "boundary_at_z_A": 13.65, "symbols": "Mo Mo Mo Mo Mo Mo Mo Mo Mo Mo Mo Mo Mo Mo Mo Mo Mo Mo Mo Mo Mo Mo Mo Mo Mo Mo Mo Mo Mo Mo Mo Mo Mo Mo Mo Mo Mo Mo Mo Mo Mo Mo Mo Mo Mo Mo Mo Mo Mo Mo Mo Mo Mo Mo Mo Mo Mo Mo Mo Mo Mo Mo Mo Mo Mo Mo Mo Mo Mo Mo Mo Mo Mo Mo Mo Mo Mo Mo Mo Mo Mo Mo Mo Mo Mo Mo Mo Mo Mo Mo Mo Mo Mo Mo Mo Mo Mo Mo Mo Mo Mo Mo Mo Mo Mo Mo Mo Mo Mo Mo Mo Mo Mo Mo Mo Mo Mo Mo Mo Mo Mo Mo Mo Mo Mo Mo Mo Mo Mo Mo Mo Mo Mo Mo Mo Mo Mo Mo Mo Mo Mo Mo Mo Mo Mo", "lowest_form_A": [[1.11, 3.7, 0.08], [1.11, 1.07, 0.3], [-1.11, 3.19, 1.47], [3.34, 0.53, 25.36], [-1.11, 3.08, 26.03], [5.57, 3.7, 0.08], [5.57, 1.07, 0.3], [3.34, 3.19, 1.47], [7.8, 0.53, 25.36], [3.34, 3.08, 26.03], [3.34, 8.43, 0.08], [3.34, 5.8, 0.3], [1.11, 7.92, 1.47], [5.57, 5.26, 25.36], [1.11, 7.8, 26.03], [7.8, 8.43, 0.08], [7.8, 5.8, 0.3], [5.57, 7.92, 1.47], [10.03, 5.26, 25.36], [5.57, 7.8, 26.03], [3.34, 0.63, 2.07], [1.12, 2.67, 2.85], [1.12, 0.07, 3.54], [3.34, 2.15, 4.33], [1.12, 4.27, 5.03], [1.12, 1.65, 5.79], [-1.11, 3.75, 6.51], [3.34, 1.13, 7.28], [1.11, 3.23, 8.01], [1.14, 0.62, 8.73], [-1.11, 2.71, 9.49], [3.34, 0.1, 10.21], [1.05, 2.2, 11.05], [-1.11, 4.46, 11.44], [3.34, 1.66, 12.38], [1.14, 0.99, 13.75], [1.27, 3.62, 14.08], [3.34, 1.49, 15.16], [-1.12, 4.06, 15.86], [1.12, 2.01, 16.57], [1.12, 4.61, 17.26], [-1.12, 2.54, 18.06], [1.12, 0.42, 18.75], [1.11, 3.05, 19.51], [3.34, 0.95, 20.22], [-1.11, 3.6, 21.01], [1.12, 1.49, 21.71], [1.12, 4.12, 22.46], [3.34, 2.0, 23.17], [-1.11, 4.67, 23.95], [1.12, 2.54, 24.66], [7.8, 0.63, 2.07], [5.57, 2.67, 2.85], [5.57, 0.07, 3.54], [7.8, 2.15, 4.32], [5.57, 4.27, 5.03], [5.57, 1.65, 5.79], [3.34, 3.76, 6.51], [7.8, 1.15, 7.24], [5.57, 3.23, 8.01], [5.54, 0.62, 8.74], [3.34, 2.73, 9.5], [7.8, 0.06, 10.0], [5.63, 2.2, 11.04], [3.34, 4.22, 11.7], [7.8, 0.39, 12.45], [5.54, 0.99, 13.76], [5.4, 3.62, 14.08], [7.8, 1.42, 15.22], [3.34, 4.07, 15.82], [5.56, 2.01, 16.57], [5.56, 4.61, 17.26], [3.34, 2.54, 18.05], [5.56, 0.42, 18.75], [5.57, 3.05, 19.51], [7.8, 0.95, 20.23], [3.34, 3.6, 21.0], [5.57, 1.49, 21.71], [5.57, 4.12, 22.46], [7.8, 2.0, 23.17], [3.34, 4.67, 23.95], [5.57, 2.54, 24.66], [5.57, 5.36, 2.08], [3.34, 7.39, 2.84], [3.34, 4.8, 3.54], [5.57, 6.87, 4.33], [3.34, 9.0, 5.02], [3.34, 6.37, 5.79], [1.12, 8.49, 6.49], [5.57, 5.84, 7.28], [3.34, 7.95, 7.98], [3.34, 5.33, 8.74], [1.13, 7.45, 9.45], [5.54, 4.82, 10.23], [3.34, 6.9, 10.97], [1.25, 8.93, 11.64], [5.56, 6.4, 12.38], [3.34, 5.78, 13.73], [3.34, 8.37, 14.0], [5.56, 6.19, 15.14], [1.13, 8.78, 15.79], [3.34, 6.74, 16.55], [3.34, 9.34, 17.26], [1.12, 7.26, 18.04], [3.34, 5.15, 18.76], [3.34, 7.78, 19.5], [5.57, 5.68, 20.21], [1.12, 8.32, 21.0], [3.34, 6.22, 21.71], [3.34, 8.84, 22.46], [5.57, 6.73, 23.17], [1.11, 9.39, 23.95], [3.34, 7.27, 24.66], [10.03, 5.36, 2.08], [7.8, 7.39, 2.84], [7.8, 4.8, 3.54], [10.03, 6.87, 4.32], [7.8, 9.0, 5.02], [7.8, 6.37, 5.76], [5.57, 8.49, 6.49], [10.03, 5.84, 7.28], [7.8, 7.95, 7.94], [7.8, 5.37, 8.69], [5.56, 7.45, 9.45], [10.06, 4.82, 10.22], [7.8, 7.05, 10.98], [5.44, 8.92, 11.65], [10.04, 6.4, 12.38], [7.8, 5.62, 13.75], [7.79, 8.18, 14.31], [10.03, 6.19, 15.14], [5.55, 8.78, 15.79], [7.8, 6.71, 16.58], [7.8, 9.32, 17.3], [5.56, 7.26, 18.04], [7.8, 5.15, 18.76], [7.8, 7.78, 19.51], [10.03, 5.68, 20.21], [5.57, 8.32, 21.0], [7.8, 6.22, 21.71], [7.8, 8.84, 22.46], [10.03, 6.73, 23.17], [5.57, 9.39, 23.95], [7.8, 7.27, 24.67], [-1.12, 2.83, 13.17]], "top_of_the_easiest_route_A": [[1.11, 3.7, 0.08], [1.11, 1.07, 0.3], [-1.11, 3.19, 1.47], [3.34, 0.53, 25.36], [-1.11, 3.08, 26.03], [5.57, 3.7, 0.08], [5.57, 1.07, 0.3], [3.34, 3.19, 1.47], [7.8, 0.53, 25.36], [3.34, 3.08, 26.03], [3.34, 8.43, 0.08], [3.34, 5.8, 0.3], [1.11, 7.92, 1.47], [5.57, 5.26, 25.36], [1.11, 7.8, 26.03], [7.8, 8.43, 0.08], [7.8, 5.8, 0.3], [5.57, 7.92, 1.47], [10.03, 5.26, 25.36], [5.57, 7.8, 26.03], [3.34, 0.62, 2.07], [1.11, 2.66, 2.84], [1.11, 0.06, 3.54], [3.34, 2.12, 4.33], [1.11, 4.25, 5.02], [1.11, 1.62, 5.78], [-1.12, 3.72, 6.49], [3.33, 1.08, 7.29], [1.1, 3.19, 7.99], [1.11, 0.56, 8.73], [-1.12, 2.68, 9.46], [3.32, 0.04, 10.24], [1.1, 2.15, 10.96], [-1.06, 4.16, 11.69], [3.32, 1.65, 12.36], [1.07, 1.13, 13.74], [1.1, 3.7, 13.95], [3.33, 1.55, 15.15], [-1.08, 4.1, 15.76], [1.12, 2.07, 16.55], [1.12, 4.66, 17.25], [-1.1, 2.59, 18.04], [1.12, 0.48, 18.76], [1.12, 3.1, 19.5], [3.34, 0.99, 20.21], [-1.11, 3.63, 21.0], [1.12, 1.52, 21.71], [1.12, 4.14, 22.45], [3.34, 2.02, 23.17], [-1.11, 4.68, 23.95], [1.12, 2.56, 24.67], [7.8, 0.62, 2.07], [5.57, 2.65, 2.84], [5.57, 0.06, 3.54], [7.8, 2.12, 4.32], [5.57, 4.25, 5.02], [5.56, 1.61, 5.77], [3.33, 3.72, 6.49], [7.8, 1.08, 7.27], [5.56, 3.18, 7.96], [5.56, 0.57, 8.72], [3.32, 2.68, 9.45], [7.8, 0.05, 10.21], [5.56, 2.2, 10.96], [3.28, 4.17, 11.68], [7.76, 1.65, 12.36], [5.54, 1.06, 13.73], [5.57, 3.58, 14.08], [7.78, 1.57, 15.14], [3.34, 4.1, 15.79], [5.57, 2.08, 16.56], [5.58, 4.63, 17.3], [3.35, 2.59, 18.04], [5.57, 0.48, 18.78], [5.57, 3.1, 19.51], [7.81, 0.99, 20.22], [3.35, 3.63, 21.0], [5.58, 1.52, 21.72], [5.57, 4.14, 22.46], [7.8, 2.02, 23.17], [3.34, 4.68, 23.95], [5.57, 2.55, 24.67], [5.57, 5.35, 2.08], [3.34, 7.38, 2.85], [3.34, 4.78, 3.54], [5.57, 6.85, 4.32], [3.34, 8.97, 5.03], [3.34, 6.34, 5.78], [1.11, 8.45, 6.5], [5.56, 5.81, 7.25], [3.33, 7.92, 7.99], [3.31, 5.29, 8.74], [1.1, 7.41, 9.47], [5.56, 4.69, 10.09], [3.34, 6.87, 10.98], [1.05, 8.95, 11.64], [5.6, 5.9, 12.21], [3.32, 5.71, 13.74], [5.15, 7.81, 13.61], [5.62, 6.09, 15.26], [1.07, 8.87, 15.85], [3.35, 6.8, 16.52], [3.34, 9.4, 17.26], [1.12, 7.31, 18.04], [3.34, 5.2, 18.73], [3.35, 7.82, 19.5], [5.58, 5.71, 20.22], [1.12, 8.35, 21.0], [3.35, 6.24, 21.7], [3.35, 8.87, 22.45], [5.57, 6.75, 23.17], [1.12, 9.41, 23.95], [3.34, 7.28, 24.66], [10.02, 5.35, 2.08], [7.8, 7.38, 2.85], [7.8, 4.78, 3.54], [10.02, 6.85, 4.33], [7.79, 8.97, 5.02], [7.8, 6.34, 5.78], [5.56, 8.45, 6.5], [10.02, 5.81, 7.28], [7.79, 7.92, 7.98], [7.81, 5.29, 8.73], [5.56, 7.37, 9.45], [10.02, 4.75, 10.23], [7.79, 6.86, 10.94], [5.61, 8.99, 11.51], [10.01, 6.36, 12.37], [7.79, 5.81, 13.73], [7.91, 8.42, 14.08], [10.02, 6.27, 15.14], [5.63, 8.91, 15.93], [7.83, 6.79, 16.58], [7.81, 9.41, 17.28], [5.58, 7.3, 18.06], [7.81, 5.19, 18.75], [7.81, 7.82, 19.51], [10.03, 5.72, 20.21], [5.57, 8.36, 21.0], [7.8, 6.24, 21.71], [7.8, 8.87, 22.46], [10.03, 6.75, 23.17], [5.57, 9.41, 23.95], [7.8, 7.28, 24.66], [2.7, -1.0, 13.78]]}, "run_times": ["search for forms and paths on the learned potential PET-MAD, 3 runs (129 to 145 atoms): 23 to 7,550 s each on 16 vCPUs (AMD EPYC).", "r²SCAN relaxations of forms, paths and saddles in the DFT code, 46 runs (127 to 145 atoms): 190 to 8,907 s each on 8 vCPUs (AMD EPYC, AMD EPYC 9755, Intel Xeon).", "r²SCAN relaxations of forms, paths and saddles in the DFT code, in which at least one calculation stopped for want of memory, 16 runs: 372 to 3,643 s each on 8 vCPUs (AMD EPYC, Intel Xeon).", "r²SCAN relaxations of forms, paths and saddles in the DFT code, 16 runs (143 to 145 atoms): 322 to 2,721 s each on 16 vCPUs (AMD EPYC, AMD EPYC 9755, Intel Xeon, Intel Xeon 6975P-C).", "search for forms and paths on the learned potential PET-MAD, 27 runs (127 to 145 atoms): 2 to 1,625 s each on 8 vCPUs (AMD EPYC, Intel Xeon).", "r²SCAN single point, with a search for lower electronic states, in the DFT code, 26 runs (127 to 145 atoms): 32 to 69 s each on one H100.", "PBEsol stresses of the perfect crystal, for its lattice, in the DFT code (1 atoms): 5 s on 16 vCPUs (AMD EPYC).", "PBEsol single point, with a search for lower electronic states, in the DFT code, 8 runs (129 to 145 atoms): 20 to 33 s each on one H100.", "RPBE stresses of the perfect crystal, for its lattice, in the DFT code (1 atoms): 4 s on 16 vCPUs (AMD EPYC).", "RPBE single point, with a search for lower electronic states, in the DFT code, 9 runs (127 to 145 atoms): 17 to 34 s each on one H100.", "r²SCAN single point, with a search for lower electronic states, in the DFT code, 2 runs (127 to 144 atoms): 33 to 53 s each on one H200.", "PBEsol single point, with a search for lower electronic states, in the DFT code, 3 runs (127 to 144 atoms): 23 to 33 s each on one H200.", "RPBE single point, with a search for lower electronic states, in the DFT code, 2 runs (127 to 144 atoms): 15 to 27 s each on one H200.", "r²SCAN relaxations of forms, paths and saddles in the DFT code, 2 runs (129 atoms): 15 to 31 s each on one H100.", "r²SCAN single point, with a search for lower electronic states, in the DFT code (128 atoms): 265 s on 16 vCPUs (AMD EPYC).", "PBEsol single point, with a search for lower electronic states, in the DFT code (128 atoms): 143 s on 16 vCPUs (AMD EPYC).", "RPBE single point, with a search for lower electronic states, in the DFT code (128 atoms): 108 s on 16 vCPUs (AMD EPYC)."]}